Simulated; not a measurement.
{"material": "Pmn2₁ Cu₃AsS₄(010) on P6₃/mmc GaS(0001)", "family": "junctions of semiconductors and insulators", "design": {"substrate": "GaS", "film": "Cu3AsS4", "fit": 1}, "method": "One abrupt interface between two stoichiometric slabs in vacuum, at 0 K, with the film strained to the substrate. Indices are on the axes of each space group's standard setting. Each crystal was relaxed beforehand in r²SCAN+rVV10 in VASP. The learned potential PET-MAD ranked its faces and endings, and with D3 chose the arrangement, and but for magnetic metals and some other magnets set the film's thinning and inner displacements and each slab's far face, which DFT holds as they are. r²SCAN+rVV10 in our DFT code (PAW, 480 eV, dipole correction) relaxed up to 6 Å on each side of the interface, and the same atoms of each slab alone, for up to three pairs of endings. The values are those of the pair with the highest work of separation less the cost of its two cuts, which is the potential's less what the bare slabs gain in DFT. Band edges are those of the unstrained bulk crystals in HSE06, plus any spin–orbit shift from r²SCAN in VASP, lined up by the atoms' potentials in each slab's middle, and followed to the interface along any field there.", "check_against_measurements": {"summary": "The valence offsets were compared with published measurements on 103 pairs, whatever face was measured, and the conduction offsets on 40, many of them derived from measured gaps. They were 0.91 and 0.93 eV off (root mean square). Half of the valence offsets were within 0.38 eV, but 19 missed by over 1 eV, and the worst by 3.9 eV. Sorted afterwards, those with a face that is said to be made neutral by a partly filled plane, or with a warning of a field, did no better than predicting no change, and those with a gap of over 6 eV were about 1.2 eV off. The work and the dipole are unchecked. About a fifth of the library was added after this comparison: most of its magnets, ordered alloys and semimetals, every crystal of over 24 atoms, and those with Pr, Nd or a noble gas.", "properties": {"valence offset": {"bar": "missed, with a mean error in a change of 0.92 eV, against a bar of 0.35 and 1.76 for predicting no change", "least_change_taken_as_resolved": "0.95 eV"}, "conduction offset": {"bar": "missed, with a mean error in a change of 0.70 eV, against a bar of 0.35 and 1.42 for predicting no change", "least_change_taken_as_resolved": "0.95 eV"}}}, "warnings": ["Nothing tests how far the two crystals would react in time, or whether this interface could be grown. Other faces, endings or oxygen contents can give very different values."], "substrate": {"formula": "GaS", "space_group": "P6_3/mmc", "lattice_lengths_A": [3.578, 3.578, 15.471], "face": "(0001)", "cells_in_the_ending": 1, "outer_planes_before_relaxing": "S, Ga at 1.1 Å", "on_the_relaxed_bare_face": "each element's outermost atom lies at a depth of 0.0 Å for S and 1.1 Å for Ga", "hse06_gap_eV": 2.28, "r2scan_rvv10_gap_without_spin_orbit_coupling_eV": 1.82, "spin_orbit_coupling_included": true, "bare_ionisation_energy_eV": 6.06, "bare_electron_affinity_eV": 3.79}, "film": {"formula": "Cu3AsS4", "space_group": "Pmn2_1", "lattice_lengths_A": [7.335, 6.383, 6.107], "face": "(010)", "cells_in_the_ending": 1, "outer_planes_before_relaxing": "Cu₂S₂, CuAsS₂ at 1.1 Å", "on_the_relaxed_bare_face": "each element's outermost atom lies at a depth of 0.0 Å for S, 0.7 Å for Cu and 1.1 Å for As", "note": "The lattice lengths are the unstrained crystal's, and the bare levels the strained film's.", "hse06_gap_eV": 0.97, "r2scan_rvv10_gap_without_spin_orbit_coupling_eV": 0.2, "spin_orbit_coupling_included": true, "bare_ionisation_energy_eV": 5.59, "bare_electron_affinity_eV": 4.62}, "fit": "1 cell of Cu₃AsS₄(010) on 4 of GaS(0001), with [001] along [1-100], in 44.4 Å² and 112 atoms; the film is strained by +1.5% and −2.4% in the plane and +0.8% along its normal", "values": {"valence_offset_eV": 1.1, "conduction_offset_eV": -0.21, "work_of_separation_J_per_m2": 0.26, "shortest_distance_across_A": 2.56, "interface_dipole_eV": 0.62, "alignment": "straddling (type I), with the lower conduction edge in Cu₃AsS₄ and the higher valence edge in Cu₃AsS₄"}, "standard_errors": {}, "definitions": {"valence_offset_eV": "The film's valence edge less the substrate's.", "conduction_offset_eV": "The film's conduction edge less the substrate's.", "work_of_separation_J_per_m2": "The energy to part the interface into two relaxed slabs, with the film still strained.", "shortest_distance_across_A": "The shortest distance between an atom of the substrate and one of the film.", "interface_dipole_eV": "How far joining raises the film's levels against the substrate's, from where a common vacuum level puts them."}, "search": ["the learned potential PET-MAD, with D3's dispersion, relaxed 32 placings, and has a work of separation of 0.32 J/m² for this one", "GaS ends, before relaxing and in one cell of its face, in S, Ga at 1.1 Å", "Cu₃AsS₄ ends, before relaxing and in one cell of its face, in Cu₂S₂, CuAsS₂ at 1.1 Å"], "other_endings": [], "bonding": "shortest distance across 2.56 Å (Cu–S, the film's atom first); contacts within 1.17 times their covalent radii and 0.7 Å of both atoms' shortest: Cu–S 4.5 per nm² at 2.56–2.57 Å", "structure": {"cell_A": [[0.0, 6.198, 0.0], [-7.157, 0.0, 0.0], [0.0, 0.0, 60.48]], "symbols": "S Ga Ga S S Ga Ga S S Ga Ga S S Ga Ga S S Ga Ga S S Ga Ga S S Ga Ga S S Ga Ga S S Ga Ga S S Ga Ga S S Ga Ga S S Ga Ga S S S Cu Cu S As Cu S S Cu As S Cu Cu S S S S Cu Cu S As Cu S S Cu As S Cu Cu S S S S Cu Cu S As Cu S S Cu As S Cu Cu S S S S Cu Cu S As Cu S S Cu As S Cu Cu S S", "substrate_atoms": 48, "positions_from_the_learned_potential_A": [[-3.58, 2.07, 7.12], [-1.79, 1.04, 8.2], [-1.79, 1.03, 10.65], [-3.58, 2.07, 11.72], [-1.79, 1.03, 14.87], [-3.58, 2.07, 15.95], [-3.58, 2.07, 18.38], [-1.79, 1.03, 19.46], [-3.58, 2.07, 22.61], [-1.79, 1.02, 23.66], [-1.78, 1.04, 26.09], [-3.56, 2.06, 27.16], [-5.37, 5.17, 7.12], [-3.58, 4.13, 8.2], [-3.58, 4.13, 10.65], [-5.37, 5.16, 11.72], [-3.58, 4.13, 14.87], [-5.37, 5.16, 15.95], [-5.37, 5.16, 18.38], [-3.58, 4.13, 19.46], [-5.37, 5.16, 22.61], [-3.57, 4.15, 23.68], [-3.57, 4.15, 26.15], [-5.35, 5.21, 27.28], [-7.16, 2.07, 7.12], [-5.37, 1.04, 8.2], [-5.37, 1.03, 10.65], [0.0, 2.07, 11.72], [-5.37, 1.03, 14.87], [0.0, 2.07, 15.95], [0.0, 2.07, 18.38], [-5.37, 1.03, 19.46], [0.0, 2.07, 22.61], [-5.36, 1.02, 23.67], [-5.34, 1.05, 26.08], [-7.15, 2.03, 27.13], [-1.79, 5.17, 7.12], [-0.0, 4.13, 8.2], [-7.15, 4.13, 10.65], [-1.79, 5.16, 11.72], [0.0, 4.13, 14.87], [-1.79, 5.16, 15.95], [-1.79, 5.16, 18.38], [0.0, 4.13, 19.46], [-1.79, 5.16, 22.61], [-0.0, 4.14, 23.7], [-7.15, 4.14, 26.17], [-1.79, 5.2, 27.28], [-5.38, 5.85, 53.36], [-1.83, 5.85, 53.35], [-5.47, 1.7, 52.63], [-1.75, 1.7, 52.62], [-3.61, 2.86, 52.36], [-3.6, 5.13, 52.25], [-0.02, 5.25, 52.1], [-0.03, 2.93, 51.99], [-3.6, 5.95, 50.14], [-3.6, 2.03, 50.2], [-0.02, 2.05, 49.93], [-0.02, 5.99, 49.94], [-5.35, 5.1, 48.97], [-1.85, 5.09, 48.98], [-5.35, 2.83, 48.91], [-1.85, 2.83, 48.91], [-5.39, 5.93, 46.86], [-1.81, 5.93, 46.87], [-5.41, 2.01, 46.79], [-1.79, 2.0, 46.81], [-3.59, 2.89, 45.78], [-3.6, 5.14, 45.76], [-0.02, 5.15, 45.68], [-0.03, 2.87, 45.66], [-3.6, 5.97, 43.69], [-3.61, 2.04, 43.66], [-0.02, 2.05, 43.58], [-0.01, 5.99, 43.57], [-5.37, 5.1, 42.54], [-1.83, 5.11, 42.55], [-5.39, 2.83, 42.48], [-1.82, 2.84, 42.49], [-5.39, 5.93, 40.42], [-1.81, 5.93, 40.43], [-5.41, 2.01, 40.36], [-1.79, 2.0, 40.37], [-3.59, 2.89, 39.34], [-3.6, 5.14, 39.33], [-0.02, 5.15, 39.25], [-0.03, 2.87, 39.22], [-3.6, 5.97, 37.25], [-3.61, 2.04, 37.23], [-0.02, 2.05, 37.14], [-0.01, 5.99, 37.13], [-5.37, 5.1, 36.1], [-1.83, 5.11, 36.12], [-5.39, 2.83, 36.04], [-1.82, 2.84, 36.05], [-5.39, 5.9, 33.97], [-1.8, 5.9, 33.97], [-5.42, 1.95, 33.96], [-1.78, 1.96, 33.96], [-3.6, 2.85, 33.0], [-3.59, 5.1, 32.87], [-0.02, 5.12, 32.79], [-0.02, 2.84, 32.87], [-3.59, 5.92, 30.74], [-3.59, 1.98, 30.93], [-0.02, 2.03, 30.78], [-0.01, 5.96, 30.66], [-5.38, 4.98, 29.72], [-1.8, 4.98, 29.74], [-5.37, 2.74, 29.77], [-1.81, 2.75, 29.77]], "relaxed_positions_A": [[-3.58, 2.07, 7.12], [-1.79, 1.04, 8.2], [-1.79, 1.03, 10.65], [-3.58, 2.07, 11.72], [-1.79, 1.03, 14.87], [-3.58, 2.07, 15.95], [-3.58, 2.07, 18.38], [-1.79, 1.03, 19.46], [-3.58, 2.07, 22.61], [-1.79, 1.03, 23.67], [-1.79, 1.03, 26.08], [-3.58, 2.05, 27.14], [-5.37, 5.17, 7.12], [-3.58, 4.13, 8.2], [-3.58, 4.13, 10.65], [-5.37, 5.16, 11.72], [-3.58, 4.13, 14.87], [-5.37, 5.16, 15.95], [-5.37, 5.16, 18.38], [-3.58, 4.13, 19.46], [-5.37, 5.16, 22.61], [-3.58, 4.14, 23.69], [-3.58, 4.15, 26.15], [-5.36, 5.19, 27.27], [-7.16, 2.07, 7.12], [-5.37, 1.04, 8.2], [-5.37, 1.03, 10.65], [0.0, 2.07, 11.72], [-5.37, 1.03, 14.87], [0.0, 2.07, 15.95], [0.0, 2.07, 18.38], [-5.37, 1.03, 19.46], [0.0, 2.07, 22.61], [-5.37, 1.02, 23.67], [-5.37, 1.03, 26.08], [-7.15, 2.04, 27.12], [-1.79, 5.17, 7.12], [-0.0, 4.13, 8.2], [-7.15, 4.13, 10.65], [-1.79, 5.16, 11.72], [0.0, 4.13, 14.87], [-1.79, 5.16, 15.95], [-1.79, 5.16, 18.38], [0.0, 4.13, 19.46], [-1.79, 5.16, 22.61], [0.0, 4.14, 23.7], [-7.16, 4.15, 26.16], [-1.8, 5.2, 27.27], [-5.37, 5.81, 53.39], [-1.81, 5.81, 53.39], [-5.46, 1.66, 52.66], [-1.74, 1.66, 52.66], [-3.6, 2.82, 52.4], [-3.59, 5.09, 52.29], [-0.01, 5.2, 52.14], [-0.02, 2.89, 52.02], [-3.59, 5.9, 50.18], [-3.59, 1.99, 50.24], [-0.01, 2.0, 49.96], [-0.01, 5.95, 49.98], [-5.33, 5.06, 49.01], [-1.84, 5.05, 49.01], [-5.34, 2.79, 48.94], [-1.84, 2.79, 48.95], [-5.38, 5.89, 46.89], [-1.8, 5.89, 46.9], [-5.4, 1.96, 46.83], [-1.78, 1.96, 46.84], [-3.58, 2.84, 45.81], [-3.59, 5.1, 45.8], [-0.01, 5.1, 45.72], [-0.01, 2.83, 45.69], [-3.59, 5.92, 43.72], [-3.6, 2.0, 43.7], [-0.01, 2.0, 43.62], [0.0, 5.95, 43.6], [-5.36, 5.05, 42.57], [-1.82, 5.07, 42.59], [-5.38, 2.79, 42.51], [-1.8, 2.79, 42.52], [-5.38, 5.89, 40.46], [-1.8, 5.89, 40.47], [-5.4, 1.96, 40.39], [-1.78, 1.96, 40.41], [-3.58, 2.84, 39.38], [-3.59, 5.1, 39.37], [-0.01, 5.1, 39.28], [-0.01, 2.83, 39.26], [-3.59, 5.92, 37.29], [-3.6, 2.0, 37.26], [-0.01, 2.0, 37.18], [0.0, 5.95, 37.17], [-5.36, 5.05, 36.14], [-1.82, 5.07, 36.15], [-5.38, 2.79, 36.08], [-1.8, 2.79, 36.09], [-5.38, 5.88, 34.0], [-1.79, 5.88, 34.01], [-5.41, 1.92, 33.97], [-1.77, 1.93, 33.98], [-3.59, 2.87, 33.06], [-3.58, 5.11, 32.89], [-0.01, 5.13, 32.79], [-0.01, 2.85, 32.89], [-3.59, 5.99, 30.78], [-3.59, 2.03, 30.97], [-0.01, 2.08, 30.81], [-0.0, 6.01, 30.68], [-5.37, 4.99, 29.82], [-1.8, 4.99, 29.83], [-5.36, 2.78, 29.78], [-1.82, 2.78, 29.77]], "largest_force_eV_per_A": 0.069}, "run_times": ["structure search with the learned potential PET-MAD and D3 (112 atoms): 290 s on 16 vCPUs (AMD EPYC).", "r²SCAN+rVV10 potentials and edges of a bulk crystal in our DFT code, 2 runs (8 to 16 atoms): 5 to 9 s each on 16 vCPUs (AMD EPYC).", "HSE06 band edges of a bulk crystal in our DFT code, 2 runs (8 to 16 atoms): 5 to 26 s each on 16 vCPUs (AMD EPYC, Intel Xeon).", "r²SCAN+rVV10 relaxation of a slab in our DFT code, 3 runs (48 to 112 atoms): 17 to 393 s each on 16 vCPUs (AMD EPYC, Intel Xeon).", "r²SCAN+rVV10 single point of a slab in our DFT code, 3 runs (48 to 112 atoms): 15 to 227 s each on 16 vCPUs (AMD EPYC, Intel Xeon)."]}